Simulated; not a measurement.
{"material": "Pmc2₁ InGaN₂(100) [wurtzite (11-20)] on Imma Zn₂SnO₄(101) [spinel (111)]", "family": "junctions of semiconductors and insulators", "design": {"substrate": "Zn2SnO4", "film": "InGaN2", "fit": 1}, "method": "One abrupt interface between two stoichiometric slabs in vacuum, at 0 K, with the film strained to the substrate. Indices are on the axes of each space group's standard setting. Each crystal was relaxed beforehand in r²SCAN+rVV10 in VASP. The learned potential PET-MAD ranked its faces and endings, and with D3 chose the arrangement, and but for magnetic metals and some other magnets set the film's thinning and inner displacements and each slab's far face, which DFT holds as they are. r²SCAN+rVV10 in our DFT code (PAW, 480 eV, dipole correction) relaxed up to 6 Å on each side of the interface, and the same atoms of each slab alone, for up to three pairs of endings. The values are those of the pair with the highest work of separation less the cost of its two cuts, which is the potential's less what the bare slabs gain in DFT. Band edges are those of the unstrained bulk crystals in HSE06, plus any spin–orbit shift from r²SCAN in VASP, lined up by the atoms' potentials in each slab's middle, and followed to the interface along any field there.", "check_against_measurements": {"summary": "The valence offsets were compared with published measurements on 103 pairs, whatever face was measured, and the conduction offsets on 40, many of them derived from measured gaps. They were 0.91 and 0.93 eV off (root mean square). Half of the valence offsets were within 0.38 eV, but 19 missed by over 1 eV, and the worst by 3.9 eV. Sorted afterwards, those with a face that is said to be made neutral by a partly filled plane, or with a warning of a field, did no better than predicting no change, and those with a gap of over 6 eV were about 1.2 eV off. The work and the dipole are unchecked. About a fifth of the library was added after this comparison: most of its magnets, ordered alloys and semimetals, every crystal of over 24 atoms, and those with Pr, Nd or a noble gas.", "properties": {"valence offset": {"bar": "missed, with a mean error in a change of 0.92 eV, against a bar of 0.35 and 1.76 for predicting no change", "least_change_taken_as_resolved": "0.95 eV"}, "conduction offset": {"bar": "missed, with a mean error in a change of 0.70 eV, against a bar of 0.35 and 1.42 for predicting no change", "least_change_taken_as_resolved": "0.95 eV"}}}, "known_limit": "Our DFT code often warns that a k-mesh, which is shifted off Γ, lacks the crystal's symmetry. For 107 bulk crystals with that warning, the HSE06 gaps were within 0.1 eV of VASP's. Its effect on the slabs is untested.", "warnings": ["Under this face, InGaN₂'s ordered cell has planes with unlike shares of In and Ga, where a random alloy's are alike. So its bare levels and the values belong to this ordering and ending, and needn't be the alloy's.", "Zn₂SnO₄ is a small ordered cell, which stands for a crystal whose mixed atoms are usually disordered. Its gap and band edges may differ from a random one's by a few tenths of an eV.", "InGaN₂ is a small ordered cell, which stands for a crystal whose mixed atoms are usually disordered. Its gap and band edges may differ from a random one's by a few tenths of an eV.", "Nothing tests how far the two crystals would react in time, or whether this interface could be grown. Other faces, endings or oxygen contents can give very different values."], "caution": "Some of these results are doubtful; see the notes after them.", "substrate": {"formula": "Zn2SnO4", "space_group": "Imma", "lattice_lengths_A": [5.984, 6.236, 8.66], "face": "(101)", "cells_in_the_ending": 2, "outer_planes_before_relaxing": "Zn, Zn₂ at 0.7 Å, O₈ at 1.3 Å, Zn₂Sn₄ at 2.5 Å", "on_the_relaxed_bare_face": "each element's outermost atom lies at a depth of 0.0 Å for Zn, 0.9 Å for O and 2.1 Å for Sn", "hse06_gap_eV": 2.82, "r2scan_rvv10_gap_without_spin_orbit_coupling_eV": 1.53, "spin_orbit_coupling_included": true, "bare_ionisation_energy_eV": 6.17, "bare_electron_affinity_eV": 3.35}, "film": {"formula": "InGaN2", "space_group": "Pmc2_1", "lattice_lengths_A": [3.341, 5.848, 5.45], "face": "(100)", "cells_in_the_ending": 1, "outer_planes_before_relaxing": "In₂N₂, Ga₂N₂ at 1.7 Å", "on_the_relaxed_bare_face": "each element's outermost atom lies at a depth of 0.0 Å for N, 0.1 Å for In and 1.6 Å for Ga", "note": "The lattice lengths are the unstrained crystal's, and the bare levels the strained film's.", "hse06_gap_eV": 1.59, "r2scan_rvv10_gap_without_spin_orbit_coupling_eV": 0.82, "spin_orbit_coupling_included": true, "bare_ionisation_energy_eV": 5.59, "bare_electron_affinity_eV": 4.0}, "fit": "2 cells of InGaN₂(100) on 2 of Zn₂SnO₄(101), with [010] along [1-1-1], in 65.6 Å² and 252 atoms; the film is strained by +4.8% and −1.7% in the plane and −1.1% along its normal", "values": {"valence_offset_eV": 1.76, "conduction_offset_eV": 0.54, "work_of_separation_J_per_m2": 1.7, "shortest_distance_across_A": 1.9, "interface_dipole_eV": 1.18, "alignment": "staggered (type II), with the lower conduction edge in Zn₂SnO₄ and the higher valence edge in InGaN₂"}, "standard_errors": {}, "definitions": {"valence_offset_eV": "The film's valence edge less the substrate's.", "conduction_offset_eV": "The film's conduction edge less the substrate's.", "work_of_separation_J_per_m2": "The energy to part the interface into two relaxed slabs, with the film still strained.", "shortest_distance_across_A": "The shortest distance between an atom of the substrate and one of the film.", "interface_dipole_eV": "How far joining raises the film's levels against the substrate's, from where a common vacuum level puts them."}, "search": ["the learned potential PET-MAD, with D3's dispersion, relaxed 32 placings of 2 pairs of endings, and has a work of separation of 1.64 J/m² for this one", "Zn₂SnO₄(101) is made neutral by a partly filled outer plane, and ends, before relaxing and in 2 cells of its face, in Zn, Zn₂ at 0.7 Å, O₈ at 1.3 Å, Zn₂Sn₄ at 2.5 Å", "InGaN₂ ends, before relaxing and in one cell of its face, in In₂N₂, Ga₂N₂ at 1.7 Å", "Zn₂SnO₄'s indices are on its ordered cell's axes, and its (101) is the (111) face of its parent spinel", "InGaN₂'s indices are on its ordered cell's axes, and its (100) is the (11-20) face of its parent wurtzite"], "other_endings": ["in the same DFT with InGaN₂ ending in Ga₂N₂, In₂N₂ at 1.7 Å, which ranks 0.45 J/m² behind: valence offset +0.82 eV, conduction offset −0.41 eV, dipole +1.36 eV and work of separation 1.25 J/m², with a bare ionisation energy of 6.71 eV for InGaN₂ and N–Zn nearest across (its joined cell's furthest atom, of Zn, moved 0.73 Å)"], "bonding": "shortest distance across 1.90 Å (N–Zn, the film's atom first); contacts within 1.17 times their covalent radii and 0.7 Å of both atoms' shortest: N–Zn 3.0 per nm² at 1.90–1.95 Å, In–O 3.0 per nm² at 2.28–2.42 Å, In–Zn 1.5 per nm² at 2.90 Å", "structure": {"cell_A": [[-2.939, 5.365, 0.0], [-9.296, -5.365, 0.0], [0.0, 0.0, 60.48]], "symbols": "Zn Zn Zn O O O O O O O O Zn Sn Sn Zn Sn Sn O O O O O O O O Zn Zn Zn Zn Zn Zn O O O O O O O O Zn Sn Sn Zn Sn Sn O O O O O O O O Zn Zn Zn Zn Zn Zn O O O O O O O O Zn Sn Sn Zn Sn Sn O O O O O O O O Zn Zn Zn Zn Zn Zn O O O O O O O O Zn Sn Sn Zn Sn Sn O O O O O O O O Zn Zn Zn Zn Zn Zn O O O O O O O O Zn Sn Sn Zn Sn Sn O O O O O O O O Zn Zn Zn Ga Ga N N In In N N Ga Ga N N In In N N Ga Ga N N In In N N Ga Ga N N In In N N Ga Ga N N In In N N Ga Ga N N In In N N Ga Ga N N In In N N Ga Ga N N In In N N Ga Ga N N In In N N Ga Ga N N In In N N Ga Ga N N In In N N Ga Ga N N In In N N Ga Ga N N In In N N Ga Ga N N In In N N", "substrate_atoms": 140, "positions_from_the_learned_potential_A": [[-8.64, -0.34, 6.83], [-8.95, -3.84, 7.67], [-5.72, 1.66, 7.64], [-1.22, 0.62, 7.89], [-8.89, -1.94, 7.75], [-7.39, 0.72, 7.71], [-5.74, 3.48, 7.83], [-10.18, 0.59, 7.72], [-4.17, 0.65, 7.85], [-2.55, 3.33, 7.92], [-5.85, -1.99, 7.98], [-7.27, -1.12, 9.17], [-8.78, 1.63, 9.0], [-10.42, -1.15, 9.02], [-4.16, 4.21, 8.81], [-2.67, 1.54, 8.93], [-4.25, -1.08, 8.92], [-8.86, -0.19, 10.06], [-2.79, -0.18, 10.13], [-10.46, -2.86, 10.17], [-7.3, 2.49, 10.16], [-7.28, -2.9, 10.19], [-11.84, -0.32, 10.18], [-4.04, 2.52, 10.14], [-5.73, -0.32, 10.2], [-8.88, -3.86, 10.81], [-5.61, 1.56, 10.78], [-5.78, -1.98, 11.46], [-2.7, 3.38, 11.42], [-8.97, -0.12, 12.15], [-2.85, -0.12, 12.15], [-10.57, -1.11, 12.76], [-8.87, 1.76, 12.76], [-4.45, -1.11, 12.76], [-2.76, 1.76, 12.76], [-7.32, -1.1, 12.76], [-4.14, 4.26, 12.76], [-8.91, -3.78, 12.77], [-5.74, 1.59, 12.77], [-7.31, 2.52, 13.92], [-5.84, -0.16, 13.92], [-7.43, -2.85, 13.92], [-10.49, -2.85, 13.92], [-11.96, -0.16, 13.92], [-4.25, 2.52, 13.92], [-5.95, -1.91, 15.06], [-2.77, 3.45, 15.06], [-10.48, 0.78, 15.07], [-4.37, 0.78, 15.07], [-7.23, 0.78, 15.08], [-8.93, -2.08, 15.08], [-1.11, 0.78, 15.08], [-5.75, 3.28, 15.08], [-8.84, -0.2, 15.68], [-2.72, -0.2, 15.68], [-5.85, 1.65, 16.38], [-9.03, -3.71, 16.38], [-6.04, -1.86, 17.07], [-2.86, 3.51, 17.07], [-7.64, -2.84, 17.68], [-5.95, 0.02, 17.68], [-4.47, 2.52, 17.68], [-12.06, 0.02, 17.68], [-7.33, 2.53, 17.69], [-10.51, -2.84, 17.69], [-8.93, -0.15, 17.69], [-2.81, -0.15, 17.69], [-4.38, 0.79, 18.84], [-5.85, 3.47, 18.84], [-7.44, 0.79, 18.84], [-10.5, 0.79, 18.84], [-9.03, -1.9, 18.84], [-1.33, 0.79, 18.84], [-5.96, 1.72, 19.99], [-9.14, -3.65, 19.99], [-7.56, -0.96, 19.99], [-4.38, 4.41, 19.99], [-4.3, -0.95, 20.0], [-8.94, 1.55, 20.0], [-10.42, -0.95, 20.0], [-2.82, 1.55, 20.0], [-5.91, -1.94, 20.61], [-2.73, 3.43, 20.61], [-2.92, -0.08, 21.3], [-9.04, -0.08, 21.3], [-6.05, 1.77, 22.0], [-9.23, -3.59, 22.0], [-7.66, 0.79, 22.6], [-3.02, -1.71, 22.6], [-1.54, 0.79, 22.6], [-9.14, -1.71, 22.6], [-4.4, 0.8, 22.61], [-10.52, 0.8, 22.61], [-6.0, -1.88, 22.62], [-2.82, 3.48, 22.62], [-4.4, 4.42, 23.76], [-2.93, 1.73, 23.76], [-4.52, -0.95, 23.76], [-7.58, -0.95, 23.76], [-9.04, 1.73, 23.76], [-10.63, -0.95, 23.76], [-3.03, -0.02, 24.91], [-9.15, -0.02, 24.91], [-7.57, 2.67, 24.92], [-10.75, -2.69, 24.92], [-4.32, 2.68, 24.92], [-6.01, -0.18, 24.92], [-7.49, -2.69, 24.92], [-12.13, -0.18, 24.92], [-5.91, 1.7, 25.45], [-9.11, -3.67, 25.59], [-2.88, 3.56, 26.24], [-6.17, -1.84, 26.2], [-3.08, 0.07, 26.87], [-9.27, 0.04, 26.85], [-4.68, -0.97, 27.43], [-2.96, 1.91, 27.52], [-10.83, -0.89, 27.59], [-6.29, -3.46, 27.57], [-4.43, 4.45, 27.56], [-7.6, -0.96, 27.54], [-5.95, 1.75, 27.46], [-9.24, -3.57, 27.65], [-1.49, 2.71, 28.86], [-0.04, 0.01, 28.75], [-4.49, 2.66, 28.65], [-7.55, 2.7, 28.5], [-6.04, -0.01, 28.57], [-7.72, -2.65, 28.83], [-3.09, 3.59, 29.78], [-6.1, -1.68, 29.83], [-4.64, 0.92, 29.8], [-7.88, -4.41, 29.89], [-1.35, 0.92, 30.07], [-6.03, 3.29, 29.9], [-7.53, 0.97, 29.57], [-9.19, -1.78, 29.92], [-2.94, -0.2, 30.49], [-9.18, 0.08, 29.6], [-6.38, 1.73, 31.02], [-6.74, 1.94, 53.32], [-6.83, -3.49, 53.32], [-5.12, 2.74, 53.64], [-5.35, -2.47, 53.65], [-8.52, -0.62, 52.06], [-5.24, -1.04, 52.07], [-6.7, 0.56, 51.96], [-3.32, -0.05, 51.95], [-6.69, 1.71, 50.3], [-7.0, -3.33, 50.29], [-5.05, 2.76, 50.35], [-5.27, -2.42, 50.35], [-8.53, -0.58, 48.69], [-5.2, -1.07, 48.69], [-6.67, 0.57, 48.69], [-3.29, -0.03, 48.69], [-6.69, 1.69, 47.03], [-7.01, -3.32, 47.03], [-5.07, 2.78, 47.03], [-5.28, -2.44, 47.03], [-8.53, -0.58, 45.38], [-5.2, -1.07, 45.38], [-6.67, 0.57, 45.38], [-3.29, -0.03, 45.38], [-6.69, 1.69, 43.73], [-7.01, -3.32, 43.73], [-5.07, 2.78, 43.73], [-5.28, -2.44, 43.73], [-8.53, -0.58, 42.08], [-5.2, -1.07, 42.08], [-6.67, 0.57, 42.08], [-3.29, -0.03, 42.08], [-6.69, 1.69, 40.42], [-7.01, -3.32, 40.42], [-5.07, 2.78, 40.42], [-5.28, -2.44, 40.43], [-8.53, -0.58, 38.77], [-5.2, -1.07, 38.77], [-6.67, 0.57, 38.77], [-3.29, -0.03, 38.77], [-6.69, 1.69, 37.12], [-7.01, -3.32, 37.12], [-5.07, 2.78, 37.12], [-5.28, -2.44, 37.12], [-8.52, -0.63, 35.5], [-5.17, -1.07, 35.44], [-6.66, 0.54, 35.53], [-3.26, -0.04, 35.46], [-6.71, 1.63, 33.9], [-7.0, -3.35, 33.92], [-5.08, 2.72, 33.72], [-5.26, -2.49, 33.83], [-8.67, -0.8, 32.31], [-5.54, -1.23, 32.08], [-6.86, 0.47, 32.36], [-3.6, -0.12, 32.32], [-11.39, -0.74, 53.32], [-2.19, -0.81, 53.32], [-9.76, 0.05, 53.64], [-0.7, 0.22, 53.65], [-3.87, 2.06, 52.06], [-9.89, -3.73, 52.07], [-2.05, 3.25, 51.96], [-7.97, -2.73, 51.95], [-11.34, -0.97, 50.3], [-2.35, -0.65, 50.29], [-9.7, 0.08, 50.35], [-0.63, 0.26, 50.35], [-3.88, 2.11, 48.69], [-9.85, -3.75, 48.69], [-2.02, 3.25, 48.69], [-7.94, -2.71, 48.69], [-11.34, -0.99, 47.03], [-2.36, -0.63, 47.03], [-9.72, 0.09, 47.03], [-0.63, 0.24, 47.03], [-3.88, 2.11, 45.38], [-9.85, -3.75, 45.38], [-2.02, 3.25, 45.38], [-7.94, -2.71, 45.38], [-11.34, -0.99, 43.73], [-2.36, -0.63, 43.73], [-9.72, 0.09, 43.73], [-0.63, 0.24, 43.73], [-3.88, 2.11, 42.08], [-9.85, -3.75, 42.08], [-2.02, 3.25, 42.08], [-7.94, -2.71, 42.08], [-11.34, -0.99, 40.42], [-2.36, -0.63, 40.42], [-9.72, 0.09, 40.42], [-0.63, 0.24, 40.43], [-3.88, 2.11, 38.77], [-9.85, -3.75, 38.77], [-2.02, 3.25, 38.77], [-7.94, -2.71, 38.77], [-11.34, -0.99, 37.12], [-2.36, -0.63, 37.12], [-9.72, 0.09, 37.12], [-0.63, 0.24, 37.12], [-3.89, 2.09, 35.47], [-9.9, -3.81, 35.36], [-2.05, 3.22, 35.55], [-7.98, -2.75, 35.53], [-11.35, -1.07, 33.88], [-2.4, -0.68, 33.75], [-9.77, 0.08, 33.88], [-0.62, 0.16, 33.65], [-3.57, 2.05, 32.33], [-9.58, -3.79, 31.94], [-1.77, 3.03, 32.5], [-7.79, -2.68, 32.34]], "relaxed_positions_A": [[-8.64, -0.34, 6.83], [-8.95, -3.84, 7.67], [-5.72, 1.66, 7.64], [-1.22, 0.62, 7.89], [-8.89, -1.94, 7.75], [-7.39, 0.72, 7.71], [-5.74, 3.48, 7.83], [-10.18, 0.59, 7.72], [-4.17, 0.65, 7.85], [-2.55, 3.33, 7.92], [-5.85, -1.99, 7.98], [-7.27, -1.12, 9.17], [-8.78, 1.63, 9.0], [-10.42, -1.15, 9.02], [-4.16, 4.21, 8.81], [-2.67, 1.54, 8.93], [-4.25, -1.08, 8.92], [-8.86, -0.19, 10.06], [-2.79, -0.18, 10.13], [-10.46, -2.86, 10.17], [-7.3, 2.49, 10.16], [-7.28, -2.9, 10.19], [-11.84, -0.32, 10.18], [-4.04, 2.52, 10.14], [-5.73, -0.32, 10.2], [-8.88, -3.86, 10.81], [-5.61, 1.56, 10.78], [-5.78, -1.98, 11.46], [-2.7, 3.38, 11.42], [-8.97, -0.12, 12.15], [-2.85, -0.12, 12.15], [-10.57, -1.11, 12.76], [-8.87, 1.76, 12.76], [-4.45, -1.11, 12.76], [-2.76, 1.76, 12.76], [-7.32, -1.1, 12.76], [-4.14, 4.26, 12.76], [-8.91, -3.78, 12.77], [-5.74, 1.59, 12.77], [-7.31, 2.52, 13.92], [-5.84, -0.16, 13.92], [-7.43, -2.85, 13.92], [-10.49, -2.85, 13.92], [-11.96, -0.16, 13.92], [-4.25, 2.52, 13.92], [-5.95, -1.91, 15.06], [-2.77, 3.45, 15.06], [-10.48, 0.78, 15.07], [-4.37, 0.78, 15.07], [-7.23, 0.78, 15.08], [-8.93, -2.08, 15.08], [-1.11, 0.78, 15.08], [-5.75, 3.28, 15.08], [-8.84, -0.2, 15.68], [-2.72, -0.2, 15.68], [-5.85, 1.65, 16.38], [-9.03, -3.71, 16.38], [-6.04, -1.86, 17.07], [-2.86, 3.51, 17.07], [-7.64, -2.84, 17.68], [-5.95, 0.02, 17.68], [-4.47, 2.52, 17.68], [-12.06, 0.02, 17.68], [-7.33, 2.53, 17.69], [-10.51, -2.84, 17.69], [-8.93, -0.15, 17.69], [-2.81, -0.15, 17.69], [-4.38, 0.79, 18.84], [-5.85, 3.47, 18.84], [-7.44, 0.79, 18.84], [-10.5, 0.79, 18.84], [-9.03, -1.9, 18.84], [-1.33, 0.79, 18.84], [-5.96, 1.72, 19.99], [-9.14, -3.65, 19.99], [-7.56, -0.96, 19.99], [-4.38, 4.41, 19.99], [-4.3, -0.95, 20.0], [-8.94, 1.55, 20.0], [-10.42, -0.95, 20.0], [-2.82, 1.55, 20.0], [-5.91, -1.94, 20.61], [-2.73, 3.43, 20.61], [-2.92, -0.08, 21.3], [-9.04, -0.08, 21.3], [-6.05, 1.77, 22.0], [-9.23, -3.59, 22.0], [-7.66, 0.79, 22.6], [-3.02, -1.71, 22.6], [-1.54, 0.79, 22.6], [-9.14, -1.71, 22.6], [-4.4, 0.8, 22.61], [-10.52, 0.8, 22.61], [-6.0, -1.88, 22.62], [-2.82, 3.48, 22.62], [-4.4, 4.42, 23.76], [-2.93, 1.73, 23.76], [-4.52, -0.95, 23.76], [-7.58, -0.95, 23.76], [-9.04, 1.73, 23.76], [-10.63, -0.95, 23.76], [-3.03, -0.02, 24.91], [-9.15, -0.02, 24.91], [-7.57, 2.67, 24.92], [-10.75, -2.69, 24.92], [-4.32, 2.68, 24.92], [-6.01, -0.18, 24.92], [-7.49, -2.69, 24.92], [-12.13, -0.18, 24.92], [-5.91, 1.7, 25.47], [-9.11, -3.67, 25.62], [-2.88, 3.56, 26.26], [-6.17, -1.84, 26.21], [-3.07, 0.07, 26.88], [-9.26, 0.04, 26.86], [-4.68, -0.97, 27.43], [-2.97, 1.91, 27.52], [-10.83, -0.89, 27.58], [-6.29, -3.46, 27.56], [-4.43, 4.45, 27.56], [-7.6, -0.96, 27.54], [-5.95, 1.75, 27.46], [-9.23, -3.57, 27.65], [-1.48, 2.7, 28.88], [-0.04, 0.01, 28.76], [-4.49, 2.66, 28.66], [-7.55, 2.7, 28.51], [-6.04, -0.01, 28.58], [-7.71, -2.65, 28.84], [-3.08, 3.59, 29.77], [-6.1, -1.68, 29.82], [-4.63, 0.92, 29.79], [-7.87, -4.41, 29.88], [-1.35, 0.92, 30.06], [-6.02, 3.3, 29.9], [-7.52, 0.97, 29.57], [-9.19, -1.78, 29.9], [-2.93, -0.2, 30.5], [-9.17, 0.08, 29.61], [-6.38, 1.72, 31.03], [-6.74, 1.93, 53.34], [-6.84, -3.5, 53.34], [-5.12, 2.72, 53.66], [-5.35, -2.48, 53.67], [-8.52, -0.64, 52.08], [-5.24, -1.06, 52.09], [-6.7, 0.55, 51.98], [-3.32, -0.06, 51.97], [-6.7, 1.7, 50.31], [-7.0, -3.34, 50.31], [-5.05, 2.75, 50.37], [-5.28, -2.43, 50.37], [-8.53, -0.59, 48.7], [-5.21, -1.08, 48.7], [-6.67, 0.56, 48.7], [-3.3, -0.04, 48.7], [-6.7, 1.68, 47.05], [-7.01, -3.33, 47.05], [-5.07, 2.76, 47.05], [-5.28, -2.45, 47.05], [-8.53, -0.59, 45.4], [-5.21, -1.08, 45.4], [-6.67, 0.56, 45.4], [-3.3, -0.04, 45.4], [-6.7, 1.68, 43.75], [-7.01, -3.33, 43.75], [-5.07, 2.76, 43.75], [-5.28, -2.45, 43.75], [-8.53, -0.59, 42.09], [-5.21, -1.08, 42.1], [-6.67, 0.56, 42.1], [-3.3, -0.04, 42.09], [-6.7, 1.68, 40.44], [-7.01, -3.33, 40.44], [-5.07, 2.76, 40.44], [-5.28, -2.45, 40.44], [-8.53, -0.59, 38.79], [-5.21, -1.08, 38.79], [-6.67, 0.56, 38.79], [-3.3, -0.04, 38.79], [-6.7, 1.68, 37.14], [-7.01, -3.33, 37.14], [-5.07, 2.76, 37.14], [-5.28, -2.45, 37.14], [-8.53, -0.64, 35.52], [-5.18, -1.09, 35.47], [-6.67, 0.53, 35.54], [-3.27, -0.05, 35.48], [-6.71, 1.63, 33.91], [-7.01, -3.36, 33.92], [-5.08, 2.72, 33.75], [-5.26, -2.49, 33.83], [-8.65, -0.81, 32.32], [-5.5, -1.21, 32.11], [-6.85, 0.46, 32.37], [-3.58, -0.11, 32.33], [-11.39, -0.75, 53.34], [-2.19, -0.82, 53.34], [-9.77, 0.04, 53.66], [-0.7, 0.2, 53.67], [-3.88, 2.04, 52.08], [-9.89, -3.74, 52.09], [-2.05, 3.23, 51.98], [-7.97, -2.74, 51.97], [-11.34, -0.99, 50.31], [-2.35, -0.66, 50.31], [-9.7, 0.07, 50.37], [-0.63, 0.25, 50.37], [-3.88, 2.09, 48.7], [-9.85, -3.76, 48.7], [-2.02, 3.24, 48.7], [-7.94, -2.72, 48.7], [-11.34, -1.0, 47.05], [-2.37, -0.65, 47.05], [-9.72, 0.08, 47.05], [-0.63, 0.23, 47.05], [-3.88, 2.09, 45.4], [-9.85, -3.76, 45.4], [-2.02, 3.24, 45.4], [-7.94, -2.72, 45.4], [-11.34, -1.0, 43.75], [-2.37, -0.65, 43.75], [-9.72, 0.08, 43.75], [-0.63, 0.23, 43.75], [-3.88, 2.09, 42.09], [-9.85, -3.76, 42.1], [-2.02, 3.24, 42.1], [-7.94, -2.72, 42.09], [-11.34, -1.0, 40.44], [-2.37, -0.65, 40.44], [-9.72, 0.08, 40.44], [-0.63, 0.23, 40.44], [-3.88, 2.09, 38.79], [-9.85, -3.76, 38.79], [-2.02, 3.24, 38.79], [-7.94, -2.72, 38.79], [-11.34, -1.0, 37.14], [-2.37, -0.65, 37.14], [-9.72, 0.08, 37.14], [-0.63, 0.23, 37.14], [-3.89, 2.08, 35.49], [-9.89, -3.82, 35.39], [-2.05, 3.21, 35.56], [-7.98, -2.76, 35.54], [-11.35, -1.07, 33.89], [-2.4, -0.68, 33.77], [-9.76, 0.06, 33.89], [-0.63, 0.16, 33.68], [-3.6, 2.05, 32.33], [-9.61, -3.8, 31.99], [-1.8, 3.03, 32.49], [-7.81, -2.7, 32.34]], "largest_force_eV_per_A": 0.065}, "notes_on_the_results": {"warnings": ["Zn₂SnO₄'s bare levels, and so the dipole, are those of its partly filled plane, and may be far from a real surface's. So may the line-up, where the crystals hardly bond."]}, "run_times": ["structure search with the learned potential PET-MAD and D3 (252 atoms): 656 s on 16 vCPUs (AMD EPYC).", "r²SCAN+rVV10 potentials and edges of a bulk crystal in our DFT code, 2 runs (8 to 14 atoms): 4 to 10 s each on 16 vCPUs (AMD EPYC).", "HSE06 band edges of a bulk crystal in our DFT code, 2 runs (8 to 14 atoms): 15 to 22 s each on 16 vCPUs (AMD EPYC).", "r²SCAN+rVV10 relaxation of a slab in our DFT code, 5 runs (112 to 252 atoms): 99 to 1,384 s each on 16 vCPUs (AMD EPYC).", "r²SCAN+rVV10 single point of a slab in our DFT code, 5 runs (112 to 252 atoms): 50 to 408 s each on 16 vCPUs (AMD EPYC)."]}